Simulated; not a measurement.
{"formula": "FrClF4", "space_group": "Immm", "property": "relaxed structure and formation energy", "method": {"name": "r²SCAN", "program": "dft", "known_error": "On oxides and halides in our tests, it missed measured formation enthalpies by 0.07 eV per atom and volumes by 1% on average."}, "notes": ["A learned potential took the relaxation's first steps, and DFT finished it. No distortion of lower symmetry was looked for, except any that an order of spins or orbitals brings, so the crystal may be unstable against one.", "The values with spin–orbit coupling rest on a further run, with no atom moved. All the others leave it out.", "The hull is built from a list of measured and predicted phases of these elements, in the same method. Most of those were relaxed by a learned potential and then loosely by DFT, which in a few left the potential's cell as it was.", "A label such as Cl1 counts that element's sites, in the structure's order.", "The formation energy is relative to bcc Fr (a calculated form, as the solid has never been made), Cl₂ molecules and F₂ molecules.", "Nearly all the compounds of Fr from which the hull is built are copies of like elements' compounds, so a missing competing phase is likelier than usual.", "Francium has no stable isotope, so this crystal is radioactive.", "The gap of a halide in r²SCAN is typically 25 to 35% too narrow, by our tests."], "structure": {"cell": {"a": 5.656, "b": 6.939, "c": 12.148}, "sites": [["Fr", "4i", 0, 0, 0.217], ["Cl", "2b", 0, 0.5, 0.5], ["Cl", "2d", 0.5, 0, 0.5], ["F", "4g", 0, 0.2395, 0], ["F", "4j", 0.5, 0, 0.3494], ["F", "8l", 0, 0.3171, 0.3931]], "relaxed_in": "r²SCAN", "before_relaxation": {"source": "a guess, made by putting other elements into another crystal's structure, with its cell estimated from like compounds, by learned potentials and a fit to DFT's volumes", "space_group": "Immm", "cell": {"a": 5.732, "b": 6.817, "c": 12.091}, "sites": [["Fr", "4i", 0, 0, 0.2165], ["Cl", "2b", 0, 0.5, 0.5], ["Cl", "2d", 0.5, 0, 0.5], ["F", "4g", 0, 0.229, 0], ["F", "4j", 0.5, 0, 0.345], ["F", "8l", 0, 0.3109, 0.3902]]}}, "values": {"formation_energy_eV_per_atom": -1.528, "energy_above_hull_meV_per_atom": 0, "band_gap_eV": 4.05, "gap_is_direct": true, "least_direct_gap_eV": 4.05, "density_g_per_cm3": 4.66, "volume_Å3_per_atom": 19.86, "magnetic_order": "none", "formation_energy_with_spin_orbit_eV_per_atom": -1.528, "band_gap_with_spin_orbit_eV": 4.03, "least_direct_gap_with_spin_orbit_eV": 4.03, "dimensions_of_bonding": 3, "is_polar": false, "nearest_neighbours_Å": {"Cl–F": 1.81, "Fr–F": 3.07}, "neighbours": {"Fr": "12 F at 3.07 to 3.56 Å [distorted FrF₁₂ anticuboctahedron]", "Cl1": "4 F at 1.82 Å", "Cl2": "4 F (2 at 1.81 and 2 at 1.83 Å)", "F1": "1 Cl at 1.81 Å and 2 Fr at 3.12 Å", "F2": "1 Cl at 1.83 Å and 4 Fr (2 at 3.25 and 2 at 3.56 Å)", "F3": "1 Cl at 1.82 Å and 3 Fr (1 at 3.07 and 2 at 3.38 Å)"}, "shortest_distances_of_other_pairs_Å": {"Fr–Cl": 3.87}, "lowest_mixture_of_other_formulas": [{"formula": "FrClF3", "space_group": "I4/mmm", "share_of_atoms": 0.556, "formation_energy_eV_per_atom": -1.626, "structure_is_by_analogy": true}, {"formula": "FrClF6", "space_group": "R-3", "share_of_atoms": 0.444, "formation_energy_eV_per_atom": -1.27, "structure_is_by_analogy": true}], "energy_above_that_mixture_meV_per_atom": -61}, "notes_on_the_results": {"notes": ["Another structure of this formula, one built by analogy with a form of CsClF₄, in space group C2/c, lies 2 meV per atom below the crystal, which counts as a tie, and its volume is about 8% larger.", "The relaxed crystal is itself among the listed phases, one built by analogy with a form of CsBrF₄.", "No moments survive from a start with parallel spins.", "The band gap is direct, at the zone-boundary point k = (0, 0, 1). Here k is in the reciprocal axes of the conventional cell."]}, "run_times": {"relaxation_and_ground_state": ["The learned potential PET-MAD, first guess at the structure, which DFT may not use (12 atoms): 13 s on 4 vCPUs (AMD EPYC).", "r²SCAN single point, 3 runs (12 atoms): from 10 s (32 k-points) to 38 s (48 k-points, spin-polarised) on 4 vCPUs (Intel Xeon), summing to 67 s.", "r²SCAN relaxation (12 atoms, 48 k-points, 10 steps): 83 s on 4 vCPUs (Intel Xeon).", "r²SCAN single point with band energies, 2 runs (12 atoms, 48 k-points): 8 s (bands at 4 k-points) and 17 s (bands at 63 k-points) on 4 vCPUs (Intel Xeon).", "r²SCAN+SOC single point with band energies (12 atoms, 32 k-points, bands at 9 k-points): 42 s on 16 vCPUs (Intel Xeon).", "Together these used 24 vCPU-minutes."]}}